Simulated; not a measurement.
{"property": "how strain changes a point defect's energies", "host": "zinc-blende GaAs", "formula": "GaAs", "defect": "an interstitial Ta", "symbol": "Ta_i", "method": "Plane-wave PAW DFT, in a supercell of 256 sites with one k-point away from Γ, Gaussian smearing of 0.01 eV and no symmetry, at 0 K and without vibrations, dispersion or spin–orbit coupling. Each charge starts from its own lowest site, structure and spin, which a search of many sites, rebonded shapes and random moves had found in r²SCAN and HSE06, without strain. HSE06 relaxed the atoms to 0.005 eV/Å without strain, and to 0.01 at each strain of the series. DD-r²SCAN and r²SCAN each moved the atoms again, without strain. Each method has its own lattice and elastic constants, and its cutoff's middle is 390 eV in HSE06, 450 eV in DD-r²SCAN and 450 eV in r²SCAN. DD-r²SCAN is a dielectric-dependent global hybrid on r²SCAN, whose 8.6% of exact exchange is the inverse of r²SCAN's optical permittivity. G₀W₀ gives only the slope of the host's gap, on r²SCAN's orbitals and lattice and among 6×6×6 k-points, and warned that its gap or screening isn't converged. Each relaxed cell was searched for lower electronic states, with an open shell's net spin held. A strained one starts from the unstrained structure and magnetic order, so another form may come lower under strain. Dipoles come from the stress less the perfect supercell's, averaged over the defect's own symmetry. Charged formation energies have Kumagai and Oba's correction, with r²SCAN's static permittivity and its slope in the strain. Their dipoles take the band edge's own slope, in place of the program's estimated offset.", "known_error": "Against measurements, and as a share of their mean size, HSE06 missed the volumes of 12 dopants in Si, Ge, GaAs and diamond by 20% on average, the pressure shifts of 16 levels in Si, Ge, GaAs and InP by 19%, and the traceless dipoles of 6 defects in Si and diamond by 26%, with every clear sign right. Most of those levels' shifts are largely the band's own. No other host was checked, and so no oxide or nitride.", "definitions": "Strain and stress are positive in tension. The conventional cell's a lies along x and its b in the plane of x and y, and tensors are listed as xx, yy, zz, yz, xz and xy. The elastic dipole is minus the formation energy's slope in the strain, with the atoms' chemical potentials fixed. The relaxation volume is that energy's slope in the pressure, where 1 Å³ is 6.24 meV/GPa. It's the crystal's change of volume at a fixed number of sites. An atom's listed neighbours are only its nearest, and may leave out bonds that are over about a tenth longer. A charged defect's values depend on where its electrons go, and have the Fermi level tied to the valence band's top unless they name the conduction band. Where a strain splits either edge, dipoles and slopes take its mean, while the series takes the highest valence state and the lowest conduction one. Under biaxial strain the crystal is a film on the named plane with a free face, and under uniaxial stress a bar along the named direction with free sides, both by linear elasticity. Slopes are for the printed orientation under each equivalent plane or direction. The series takes at each sign the one that lowers the energy most, as if the defect could turn. Each charge is oriented and turned by itself, so the difference of two charges' printed slopes needn't be a level's.", "notes": [], "host_crystal": {"space_group": "F-43m", "a_b_c_Å": {"HSE06": [5.684, 5.684, 5.684], "DD-r²SCAN": [5.658, 5.658, 5.658], "r²SCAN": [5.668, 5.668, 5.668]}, "volume_per_atom_Å3": {"HSE06": 22.95, "DD-r²SCAN": 22.64, "r²SCAN": 22.76}, "bulk_modulus_GPa": {"HSE06": 72, "DD-r²SCAN": 75, "r²SCAN": 72}, "elastic_constants_in_HSE06_GPa": {"C11": 117, "C12": 50, "C44": 60}, "band_gap_eV": {"HSE06": 1.28, "DD-r²SCAN": 1.4, "r²SCAN": 0.96}, "gap_under_pressure_meV_per_GPa": {"HSE06": 117.0, "DD-r²SCAN": 113.9, "r²SCAN": 110.7, "G₀W₀": 123.9}, "dipole_to_add_per_unit_charge_for_the_conduction_band_in_HSE06_eV": [8.4, 8.4, 8.4, 0.0, 0.0, 0.0]}, "states": [{"charge": 2, "net_spin_μB": 3, "structure_in_HSE06": {"point_group_within_0.04_Å": "-43m", "in_words": "One Ta lies between the sites, with 4 Ga at 2.68 Å and 6 As at 2.85 Å. The largest moments, in μB, are 1.71 on Ta, 0.11 on As, 0.11 on As and 0.11 on As.", "nearest_atoms_Å": ["Ta 0.00 0.00 0.00", "Ga 1.55 -1.55 1.55", "Ga -1.55 -1.55 -1.55", "Ga 1.55 1.55 -1.55", "Ga -1.55 1.55 1.55", "As 2.85 0.00 0.00", "As 0.00 0.00 -2.85", "As 0.00 0.00 2.85", "As 0.00 -2.85 0.00", "As -2.85 0.00 0.00", "As 0.00 2.85 0.00"]}, "Bader_charges_and_volumes_in_HSE06": "Ta +1.04 e and 17.5 Å³; the perfect host's As -0.82 e and 29.4 Å³; the perfect host's Ga +0.82 e and 16.5 Å³", "elastic_dipole_eV": {"HSE06": [7.5, 7.5, 7.5, 0.0, 0.0, 0.0], "DD-r²SCAN": [8.1, 8.1, 8.1, 0.0, 0.0, 0.0], "r²SCAN": [8.0, 8.0, 8.0, 0.0, 0.0, 0.0]}, "relaxation_volume_Å3": {"HSE06": 16.6, "DD-r²SCAN": 17.2, "r²SCAN": 17.7}, "relaxation_volume_with_the_Fermi_level_at_the_conduction_band_Å3": {"HSE06": 54.1, "DD-r²SCAN": 53.7, "r²SCAN": 53.1}, "slopes_of_the_formation_energy": {"meV_per_%_of_biaxial_strain": {"(0 0 1), (0 1 0), (1 0 0)": {"HSE06": -86, "DD-r²SCAN": -92, "r²SCAN": -92}}, "meV_per_%_of_strain_under_uniaxial_stress": {"[1 1 0], [1 -1 0], [1 0 -1], [0 1 1], [0 1 -1], [1 0 1]": {"HSE06": -42, "DD-r²SCAN": -45, "r²SCAN": -45}}}}, {"charge": 1, "net_spin_μB": 2, "structure_in_HSE06": {"point_group_within_0.04_Å": "3m", "in_words": "One Ta lies between the sites, with 1 Ga at 2.52 Å, 3 Ga at 2.71 Å and 6 As at 2.86 to 2.87 Å. The largest moments, in μB, are 1.18 on Ta.", "nearest_atoms_Å": ["Ta 0.00 0.00 0.00", "Ga -1.46 -1.45 -1.45", "Ga -1.54 1.58 1.58", "Ga 1.58 -1.54 1.58", "Ga 1.58 1.58 -1.54", "As 2.85 0.05 0.05", "As 0.05 2.85 0.05", "As 0.05 0.05 2.85", "As 0.12 -2.86 0.12", "As -2.86 0.12 0.12", "As 0.12 0.12 -2.86"]}, "Bader_charges_and_volumes_in_HSE06": "Ta +0.92 e and 17.9 Å³", "elastic_dipole_eV": {"HSE06": [6.2, 6.2, 6.2, -0.9, -0.9, -0.9], "DD-r²SCAN": [6.8, 6.8, 6.8, -0.9, -0.9, -0.9], "r²SCAN": [6.8, 6.8, 6.8, -0.9, -0.9, -0.9]}, "relaxation_volume_Å3": {"HSE06": 13.9, "DD-r²SCAN": 14.6, "r²SCAN": 14.9}, "relaxation_volume_with_the_Fermi_level_at_the_conduction_band_Å3": {"HSE06": 32.6, "DD-r²SCAN": 32.8, "r²SCAN": 32.7}, "slopes_of_the_formation_energy": {"meV_per_%_of_biaxial_strain": {"(0 0 1), (0 1 0), (1 0 0)": {"HSE06": -72, "DD-r²SCAN": -78, "r²SCAN": -77}}, "meV_per_%_of_strain_under_uniaxial_stress": {"[1 1 0], [0 1 1], [1 0 1]": {"HSE06": -25, "DD-r²SCAN": -29, "r²SCAN": -29}, "[1 -1 0], [1 0 -1], [0 1 -1]": {"HSE06": -45, "DD-r²SCAN": -48, "r²SCAN": -47}}}}, {"charge": 0, "net_spin_μB": 1, "structure_in_HSE06": {"point_group_within_0.04_Å": "3m", "in_words": "One Ta lies between the sites, with 3 Ga at 2.58 Å, 1 Ga at 2.77 Å and 6 As at 2.82 to 2.94 Å. The largest moments, in μB, are 0.58 on Ta.", "nearest_atoms_Å": ["Ta 0.00 0.00 0.00", "Ga -1.51 -1.52 -1.43", "Ga 1.43 -1.52 1.51", "Ga -1.51 1.43 1.51", "Ga 1.60 1.60 -1.60", "As 0.07 0.07 -2.82", "As 0.07 2.82 -0.07", "As 2.82 0.07 -0.07", "As 0.02 0.01 2.94", "As -2.94 0.01 -0.01", "As 0.01 -2.94 -0.01"]}, "Bader_charges_and_volumes_in_HSE06": "Ta +0.81 e and 18.2 Å³", "elastic_dipole_eV": {"HSE06": [5.5, 5.5, 5.5, -1.6, -1.6, 1.6], "DD-r²SCAN": [6.2, 6.2, 6.2, -1.5, -1.5, 1.5], "r²SCAN": [6.2, 6.2, 6.2, -1.5, -1.5, 1.5]}, "relaxation_volume_Å3": {"HSE06": 12.1, "DD-r²SCAN": 13.2, "r²SCAN": 13.7}, "slopes_of_the_formation_energy": {"meV_per_%_of_biaxial_strain": {"(0 0 1), (0 1 0), (1 0 0)": {"HSE06": -63, "DD-r²SCAN": -71, "r²SCAN": -71}}, "meV_per_%_of_strain_under_uniaxial_stress": {"[1 1 0], [1 0 -1], [0 1 -1]": {"HSE06": -47, "DD-r²SCAN": -50, "r²SCAN": -50}, "[1 -1 0], [0 1 1], [1 0 1]": {"HSE06": -14, "DD-r²SCAN": -19, "r²SCAN": -20}}}}], "levels": [{"transition": "(+2/+1)", "above_the_valence_band_eV": {"HSE06": 0.89, "DD-r²SCAN": 0.87, "r²SCAN": 0.65}, "growth_of_its_distance_from_the_valence_band_meV_per_GPa": {"HSE06": -17, "DD-r²SCAN": -17, "r²SCAN": -17}, "growth_of_its_distance_from_the_conduction_band_meV_per_GPa": {"HSE06": 134, "DD-r²SCAN": 131, "r²SCAN": 128}}, {"transition": "(+1/0)", "notes": ["In HSE06 and r²SCAN it lies outside the gap."], "above_the_valence_band_eV": {"HSE06": 1.29, "DD-r²SCAN": 1.26, "r²SCAN": 1.01}, "growth_of_its_distance_from_the_valence_band_meV_per_GPa": {"HSE06": -11, "DD-r²SCAN": -9, "r²SCAN": -8}, "growth_of_its_distance_from_the_conduction_band_meV_per_GPa": {"HSE06": 128, "DD-r²SCAN": 123, "r²SCAN": 118}}], "agreement_of_the_methods": "Each of the defect's volumes and slopes has 3 methods. Of the 17 that aren't close to zero, they agree on every sign, and their range is a median 7% of the largest size. They agree on the order of the charges' volumes.", "series_in_HSE06": {"hydrostatic_pressure": {"volume_change_%": [-1.5, 0.0, 1.5], "pressure_GPa": [1.12, 0.0, -1.04], "band_gap_eV": [1.413, 1.285, 1.158], "charge_+2": {"change_in_formation_energy_meV": [113, 0, -106], "the_same_at_the_conduction_band_meV": [370, 0, -359], "mean_distance_from_Ta_to_its_4_nearest_Ga_Å": [2.676, 2.684, 2.692]}, "charge_+1": {"change_in_formation_energy_meV": [95, 0, -90], "the_same_at_the_conduction_band_meV": [223, 0, -217], "mean_distance_from_Ta_to_its_4_nearest_Ga_Å": [2.653, 2.664, 2.676]}, "charge_0": {"change_in_formation_energy_meV": [84, 0, -80], "mean_distance_from_Ta_to_its_4_nearest_Ga_Å": [2.616, 2.624, 2.634]}, "(+2/+1)_above_the_valence_band_eV": [0.875, 0.893, 0.909], "(+1/0)_above_the_valence_band_eV": [1.28, 1.291, 1.301], "notes": ["At 0 and +1.5%, (+1/0) lies in the conduction band, so the charge 0 isn't stable in the gap there, though the supercell holds it."]}, "biaxial_strain_on_(0 0 1)_unless_another_is_named": {"strain_%": [-2.0, -1.0, 0.0, 1.0, 2.0], "stress_GPa": [-2.67, -1.29, 0.0, 1.2, 2.32], "volume_change_per_unit_strain": 1.15, "band_gap_eV": [1.392, 1.342, 1.285, 1.114, 0.947], "rise_of_the_valence_top_beyond_its_mean_slope_meV": [82, 39, 0, 72, 141], "what_spin–orbit_coupling_would_add_to_that_rise_meV": [1, 1, 0, -29, -48], "charge_+2": {"change_in_formation_energy_meV": [344, 165, 0, 61, 120], "the_same_at_the_conduction_band_meV": [558, 280, 0, -280, -555], "mean_distance_from_Ta_to_its_4_nearest_Ga_Å": [2.671, 2.677, 2.684, 2.69, 2.697]}, "charge_+1": {"change_in_formation_energy_meV": [188, 97, 0, -7, -27], "the_same_at_the_conduction_band_meV": [295, 154, 0, -178, -365], "mean_distance_from_Ta_to_its_4_nearest_Ga_Å": [2.646, 2.65, 2.664, 2.671, 2.677]}, "charge_0": {"change_in_formation_energy_meV": [106, 59, 0, -65, -134], "mean_distance_from_Ta_to_its_4_nearest_Ga_Å": [2.605, 2.617, 2.624, 2.63, 2.636]}, "(+2/+1)_above_the_valence_band_eV": [0.738, 0.825, 0.893, 0.825, 0.746], "(+1/0)_above_the_valence_band_eV": [1.209, 1.253, 1.291, 1.232, 1.183], "notes": ["At 0, +1% and +2%, (+1/0) lies in the conduction band, so the charge 0 isn't stable in the gap there, though the supercell holds it."]}, "uniaxial_stress_along_[1 1 0]_unless_another_is_named": {"strain_%": [-1.0, 0.0, 1.0], "stress_GPa": [-1.25, 0.0, 1.19], "volume_change_per_unit_strain": 0.56, "band_gap_eV": [1.27, 1.285, 1.2], "rise_of_the_valence_top_beyond_its_mean_slope_meV": [59, 0, 34], "what_spin–orbit_coupling_would_add_to_that_rise_meV": [-24, 0, -7], "charge_+2": {"change_in_formation_energy_meV": [160, 0, 27], "the_same_at_the_conduction_band_meV": [131, 0, -143], "mean_distance_from_Ta_to_its_4_nearest_Ga_Å": [2.681, 2.684, 2.687]}, "charge_+1": {"direction": ["[1 1 0]", null, "[1 -1 0]"], "change_in_formation_energy_meV": [78, 0, -14], "the_same_at_the_conduction_band_meV": [64, 0, -98], "mean_distance_from_Ta_to_its_4_nearest_Ga_Å": [2.661, 2.664, 2.67]}, "charge_0": {"direction": ["[1 -1 0]", null, "[1 1 0]"], "change_in_formation_energy_meV": [10, 0, -54], "mean_distance_from_Ta_to_its_4_nearest_Ga_Å": [2.627, 2.624, 2.633]}, "(+2/+1)_above_the_valence_band_eV": [0.812, 0.893, 0.853], "(+1/0)_above_the_valence_band_eV": [1.222, 1.291, 1.25], "notes": ["At 0 and +1%, (+1/0) lies in the conduction band, so the charge 0 isn't stable in the gap there, though the supercell holds it."]}}, "run_times": ["HSE06 relaxation and search for lower states of the perfect supercell, in the DFT code (256 atoms): 90 s on one H200.", "HSE06 relaxation and search for lower states, in the DFT code, 3 runs (257 atoms): 103 to 128 s each on one H100.", "HSE06 relaxations and searches for lower states under strain of the perfect supercell, in the DFT code, 4 runs (256 atoms): 169 to 311 s each on one H200.", "HSE06 relaxations and searches for lower states under strain, in the DFT code, 3 runs (257 atoms): 697 to 1,066 s each on one H100.", "DD-r²SCAN relaxation and search for lower states of the perfect supercell, in the DFT code (256 atoms): 122 s on one H200.", "DD-r²SCAN relaxation and search for lower states, in the DFT code, 3 runs (257 atoms): 122 to 195 s each on one H100.", "r²SCAN relaxation and search for lower states of the perfect supercell, in the DFT code (256 atoms): 281 s on 32 vCPUs (AMD EPYC).", "r²SCAN relaxation and search for lower states, in the DFT code, 3 runs (257 atoms): 979 to 1,050 s each on 32 vCPUs (AMD EPYC 9755)."]}